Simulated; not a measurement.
{"property": "ideal tensile strength", "host": "TaC", "host_structure": "rock-salt", "load": "tension along [1 0 0]", "series": ["Ideal strengths of rock-salt TaC", "The ideal strength of rock-salt crystals in tension along [1 0 0]"], "definition": "The crystal is stretched along [1 0 0], which is z, with its atoms and the other five stresses relaxed. The x axis is along [0 1 0]. The ideal strength is the first peak of the true stress against the engineering strain, along a path that keeps the cell's periodicity and the symmetry that the load leaves. It is an upper bound for a crystal with no defects, and real ones usually fail far below it.", "method": "r²SCAN, PBEsol and RPBE each relaxed the crystal and followed its own path, in VASP 6.6.1 (a patched build), in a cell of 2 atoms with 6,859 k-points and Methfessel–Paxton smearing of 0.2 eV. All values are from plane waves to 600 eV and the PAW datasets Ta_sv_GW and C_GW_new. Stresses were corrected for the basis's Pulay stress. An optimiser of ours relaxed whatever the load's symmetry leaves free, until what was left should change the stress by about 1% or 0.02 GPa, though a point, even the peak, can be some 6% high where the crystal is about to give way. The highest point was then nudged, within that symmetry, and relaxed again more tightly. A fall of under 2% or 0.12 GPa isn't counted as a peak. The peak is the highest calculated point, so its strain can be off by half a step, and its stress can be about 2% low. The runs had no spin, and at the highest stress a start from parallel moments found no lower state. r²SCAN's path was tested near its highest stress, and further back if it was unstable there. The test took the phonons by finite displacements (Phonopy), at the 16 wavevectors of a supercell of 32 atoms with 216 k-points, and long waves in every direction from the elastic constants under that stress. It misses instabilities at other wavevectors, and any that has healed by that strain. Wavevectors are in the conventional cell's reciprocal vectors. A long wave's stiffness isn't given where a phonon at Γ is imaginary. There is no spin–orbit coupling, zero-point motion or temperature.", "known_errors": "On the cases calculated so far, the main method missed its check against published measurements, most of them taken from abstracts or at second hand: the limit in tension should be at least the strength of the best whiskers, nanowires and sheets, and was 2.4 times that at the median of 31 axes. But it was over 10% below in 5, mostly fcc metals along [1 1 0], whose measurements are themselves doubtful. Over all, the order was right in 84% of the pairs whose measurements differ by over 30%. In a sample of cases, a finer k-mesh with less smearing moved most peaks by under 1%, but several metals' by up to 7%. Where a curve pauses, the mesh can also decide whether that pause counts as the first peak, and so change the value severalfold. Single points in a second code, our DFT code, on the same structures gave most peak stresses within 2%, and all over 1 GPa within 6%. A metal's first slope is less certain than its peak. ", "peak_stress_GPa": {"r2SCAN": 43.1, "PBEsol": 45.7, "RPBE": 38.8}, "agreement": "The methods span 6.9 GPa, or 16% of their mean size.", "strain_at_the_peak_percent": {"r2SCAN": 15.0, "PBEsol": 15.0, "RPBE": 15.0}, "how_the_path_ends": {"r2SCAN, PBEsol and RPBE": "The stress passes through a smooth peak."}, "earlier_instability": "In r²SCAN the path becomes unstable at about 4.8% strain and 25.9 GPa, which is 60% of its highest stress, by a soft phonon at q = (0.5, 0, -0.5). Beyond that the crystal would leave this path. It may fail there, or turn into a less symmetric form that carries more, which wasn't followed.", "peak_stress_over_modulus_under_this_load_r2SCAN": 0.057, "unstrained_crystal": {"space_group": "Fm-3m (225)", "conventional_cell_to_which_the_indices_refer": {"r2SCAN": {"a_ang": 4.462}, "PBEsol": {"a_ang": 4.441}, "RPBE": {"a_ang": 4.496}}, "modulus_under_this_load_from_the_elastic_constants_r2SCAN_GPa": 757, "the_same_from_a_parabola_through_the_path's_first_three_points_r2SCAN_GPa": 766, "structure_r2SCAN": {"cell_ang": [[2.231, 2.231, 0.0], [0.0, 2.231, 2.231], [2.231, 0.0, 2.231]], "atoms_ang": ["Ta 0.000 0.000 0.000", "C 2.231 2.231 2.231"]}}, "path_r2SCAN": {"columns": ["strain_percent", "stress_GPa", "energy_meV_per_atom", "volume_change_percent", "strain_along_x_percent", "strain_along_y_percent", "the_Ta–C_bond_that_stretches_most_ang"], "rows": ["0.0 | 0.02 | 0.0 | 0.0 | 0.0 | 0.0 | 2.231", "1.0 | 7.16 | 2.5 | 0.7 | -0.1 | -0.1 | 2.253", "2.5 | 15.9 | 14.6 | 1.8 | -0.3 | -0.3 | 2.287", "5.0 | 26.8 | 51.6 | 3.5 | -0.7 | -0.7 | 2.342", "7.5 | 35.1 | 104.8 | 5.4 | -1.0 | -1.0 | 2.398", "10.0 | 39.9 | 168.7 | 7.1 | -1.3 | -1.3 | 2.454", "12.5 | 42.7 | 238.5 | 8.9 | -1.6 | -1.6 | 2.51", "15.0 | 43.1 | 310.5 | 10.6 | -1.9 | -1.9 | 2.565", "17.5 | 42.7 | 382.0 | 12.4 | -2.2 | -2.2 | 2.621", "20.0 | 41.5 | 451.6 | 14.2 | -2.4 | -2.4 | 2.677"]}, "tests_of_stability_r2SCAN": {"columns": ["strain_percent", "lowest_phonon", "stiffness_of_the_softest_long_wave_GPa"], "rows": ["5.0 | 0.56i THz at q = (0.5, 0, -0.5) | 153.2", "7.5 | 1.78i THz at q = (0.5, 0, -0.5) | 133.4", "12.5 | 3.33i THz at Γ | –"]}, "path_PBEsol_strain_percent_and_stress_GPa": "0.0 0.0; 1.0 7.4; 2.5 16.6; 5.0 28.2; 7.5 37.0; 10.0 42.3; 12.5 45.1; 15.0 45.7; 17.5 45.3; 20.0 44.1", "path_RPBE_strain_percent_and_stress_GPa": "0.0 0.01; 1.0 6.55; 2.5 14.6; 5.0 24.7; 7.5 32.2; 10.0 36.5; 12.5 38.6; 15.0 38.8; 17.5 38.2; 20.0 37.0", "at_the_highest_stress_r2SCAN": {"space_group": "I4/mmm (139)", "stresses_xx_yy_zz_yz_xz_xy_GPa_tension_positive": [-0.02, -0.02, 43.1, 0.0, 0.0, 0.0], "bonds_in_the_cell_with_their_lengths_unstrained_and_here_ang": ["2 Ta–C: 2.23 to 2.57", "4 Ta–C: 2.23 to 2.19"], "structure": {"cell_ang": [[2.188, 2.188, 0.0], [0.0, 2.188, 2.565], [2.188, 0.0, 2.565]], "atoms_ang": ["Ta 0.000 0.000 0.000", "C 2.188 2.188 2.565"]}}, "run_times": ["r²SCAN relaxation of the crystal, in VASP (2 atoms): 151 s on 16 vCPUs (AMD EPYC).", "r²SCAN relaxations along the path, in VASP (2 atoms): 575 s on 16 vCPUs (AMD EPYC).", "r²SCAN single point at the peak, and a trial of moments, in VASP (2 atoms): 119 s on 16 vCPUs (AMD EPYC).", "r²SCAN phonons and stiffness of the unstrained crystal, in VASP (32 atoms): 1,119 s on 32 vCPUs (AMD EPYC).", "r²SCAN phonons and stiffness of the strained crystal, in VASP, 3 runs (32 atoms): 1,183 to 1,660 s each on 32 vCPUs (AMD EPYC, Intel Xeon).", "PBEsol relaxation of the crystal, in VASP (2 atoms): 29 s on 16 vCPUs (AMD EPYC).", "PBEsol relaxations along the path, in VASP (2 atoms): 306 s on 16 vCPUs (AMD EPYC).", "RPBE relaxation of the crystal, in VASP (2 atoms): 34 s on 16 vCPUs (AMD EPYC).", "RPBE relaxations along the path, in VASP (2 atoms): 480 s on 16 vCPUs (AMD EPYC)."]}